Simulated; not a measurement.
{"subject": "a clean grain boundary", "material": "Ge (diamond)", "boundary": "Σ51 (551)[1-10] symmetric tilt boundary", "method": "Plane-wave PAW DFT in our DFT code, at 0 K, without vibrations or spin–orbit coupling. The cell is a periodic bicrystal of 80 atoms, with two equivalent boundaries about 16 Å apart. r²SCAN relaxed its atoms (to 0.01 eV/Å, from a shaken start in place of the program's test for saddles) and its third vector, with the other two held at r²SCAN's bulk lattice. The boundary's energy is the bicrystal's excess over the perfect crystal, on the same k-points in the plane. The work of separation is the energy to part one boundary into two faces in the same repeat, so it has no plastic work and no larger reconstruction. The faces are as the cut leaves them, and may keep part of the boundary. r²SCAN relaxed the faces on a coarser mesh, and their energy is on the bicrystal's. The values in HSE06 and PBEsol are single points on r²SCAN's structures, scaled evenly to each method's own bulk volume. The bicrystal's mesh has 7 k-points (5 in HSE06), a Gaussian smearing of 0.01 eV is extrapolated to none, and the smooth cutoff's middle is 450 eV in r²SCAN, 300 eV in HSE06 and 450 eV in PBEsol. The search for lower electronic states was on for these energies.", "search": "Potentials only proposed the structures. 3,308 trials, many with annealing, varied the grains' slide and the boundary's number of atoms, in repeats of up to 2 coincidence cells. Most ran on Tersoff's and Kumagai's potentials for silicon, scaled to this lattice, and the learned potential PET-MAD ranked the best. The first two searches, which were independent, did not end on the same energy. No other form came close on the potential, and r²SCAN relaxed this one. The cut is the weakest that the potential found among 57 flat and wavy ones, with the two weakest compared in r²SCAN.", "lab_check": "Our energies of semiconductors' boundaries have no lab check, as we found no usable measurement in Si or Ge.", "our_tests": "These are of samples from all our crystals. Of 62 boundaries searched again, about three times as long and from other seeds, 4 fell by 3 to 5% in energy and no other by over 1%. In 30, grains 1.7 times as thick changed the energy by 1.3% on average (at most 6.5%), and the excess volume by 0.03 Å (10% of its mean). Relaxing 13 again, with no symmetry and the program's own tolerances and test for saddles, left 12 within 0.5%, while one grain of the other transformed. On six, VASP's r²SCAN was within 3% of our DFT code's in the work of separation, and in the energy within 4%, or 0.003 J/m² for a twin of 0.02.", "doubts": ["Its work of separation is an upper bound, as a larger repeat or a further search may find a weaker cut.", "Some of these results are doubtful; see the notes after them."], "geometry": {"relation": "The upper grain is the lower one turned by 180° about the boundary's normal.", "disorientation_deg": 16.1, "lower_grain's_directions": {"x": "[1-10]", "y": "[1 1 -10]"}, "r²SCAN_lattice_constants_A": [5.677, 5.677, 5.677], "in_series": ["symmetric tilt about [1-10], at 163.9° (the tilt angle, which is 0° on (001))"]}, "boundary_energy_J_m2": {"r²SCAN": 0.41, "HSE06": 0.409, "PBEsol": 0.348}, "work_of_separation_J_m2": {"r²SCAN": 2.03, "HSE06": 2.01, "PBEsol": 1.82}, "agreement": "The methods agree on the sign of the boundary's energy, and span 15% of r²SCAN's value. The methods agree on the sign of the work of separation, and span 10% of r²SCAN's value.", "r²SCAN_plain_faces": {"about": "r²SCAN relaxed the perfect crystal's slab, 14 Å thick or more and in its smallest repeat, at the flat cut on this plane that the potential found weakest. Where the grains' planes differ, it's the mean of their two slabs. The work to those faces is the work of that cleaving less the boundary's energy.", "work_of_cleaving_the_perfect_crystal_J_m2": 2.46, "work_of_separation_to_those_faces_J_m2": 2.05}, "r²SCAN_form": {"about": "A bond joins atoms within 3.07 Å. An atom is disturbed if its nearest shells, of twelve or more atoms, lie, as a root mean square, over a tenth of the shortest bond from their places in either grain. A hole's radius is the distance from its middle to the nearest nucleus. Counts are for one boundary.", "excess_volume_A3_per_A2": 0.04, "repeat_in_coincidence_cells": 1, "repeat's_area_A2": 57.5, "the_boundary's_plane_is": "a mirror", "disturbed_atoms_per_nm2": 27.8, "net_bonds_missing_per_nm2": 0.0, "bonds_cut_in_separation_per_nm2": 12.2, "shortest_distances_A": {"bicrystal": {"Ge–Ge": 2.39}, "bulk": {"Ge–Ge": 2.46}}, "roomiest_hole's_radius_A": {"bicrystal": 2.84, "bulk": 2.46}}, "r²SCAN_sites": {"about": "The 12 most disturbed of the boundary's unlike sites, and then the bulk's.", "columns": ["element", "height_over_the_boundary_A", "in_each_repeat", "bonds", "shortest_bond_A", "mean_bond_A", "voronoi_volume_A3", "bader_charge_e"], "rows": [["Ge", 1.24, 2, 4, 2.42, 2.45, 23.5, -0.01], ["Ge", 0.0, 1, 4, 2.48, 2.55, 26.5, 0.02], ["Ge", 0.0, 1, 4, 2.39, 2.4, 21.1, -0.04], ["Ge", 1.74, 2, 4, 2.39, 2.41, 21.3, -0.03], ["Ge", 0.0, 1, 4, 2.48, 2.5, 23.8, 0.01], ["Ge", 0.0, 1, 4, 2.41, 2.41, 21.6, 0.0], ["Ge", 2.75, 2, 4, 2.42, 2.48, 23.4, 0.01], ["Ge", 2.35, 2, 4, 2.47, 2.51, 24.7, 0.01], ["Ge", 2.04, 2, 4, 2.45, 2.47, 23.1, 0.0], ["Ge", 2.02, 2, 4, 2.41, 2.44, 22.4, 0.0], ["Ge", 3.8, 2, 4, 2.39, 2.43, 22.1, 0.0], ["Ge", 5.0, 2, 4, 2.45, 2.49, 23.4, 0.0], ["Ge", "bulk", null, 4, 2.46, 2.46, 22.9, 0.0]]}, "band_edges_eV": {"about": "The bicrystal's levels are of its sampled k-points alone, which can miss their extremes by tenths of an eV, and a level within about 0.05 eV of an edge can't be told from it. The grains' edges are the perfect crystal's, aligned by the potentials at the atoms in their middles, and where the grains differ, the edge nearer to midgap is taken, and their offset alone narrows the cell's gap. A level beyond its edge, or a gap wider than the crystal's, comes from that sampling or the thin grains, and means only that no level was found in the gap there.", "r²SCAN": {"gap": 0.1, "the_perfect_crystal's_gap": 0.35, "highest_filled_level_over_the_valence_edge": -0.05, "lowest_empty_level_over_the_conduction_edge": -0.3}, "HSE06": {"gap": 0.42, "the_perfect_crystal's_gap": 0.72, "highest_filled_level_over_the_valence_edge": -0.06, "lowest_empty_level_over_the_conduction_edge": -0.35}}, "r²SCAN_structure": {"about": "The relaxed bicrystal, in Cartesian Å. One boundary lies at z = 15.94, and the other at about 0.", "cell": [[4.014, 0.0, 0.0], [2.007, 14.333, 0.0], [0.0, 0.0, 31.871]], "atoms": ["Ge 4.01 9.63 0.00", "Ge 4.01 4.12 0.00", "Ge 2.01 2.66 0.00", "Ge 2.01 8.30 0.00", "Ge 2.01 12.56 1.24", "Ge 4.01 11.26 1.74", "Ge 2.01 6.99 2.02", "Ge 4.01 5.58 2.04", "Ge 2.01 1.51 2.35", "Ge 4.01 0.13 2.75", "Ge 4.01 10.05 3.80", "Ge 2.01 8.65 3.84", "Ge 4.01 4.47 4.22", "Ge 2.01 3.07 4.32", "Ge 2.01 13.28 5.00", "Ge 4.01 11.89 5.39", "Ge 2.01 7.53 5.99", "Ge 4.01 6.12 6.08", "Ge 2.01 1.94 6.54", "Ge 4.01 0.56 6.85", "Ge 4.01 10.75 7.57", "Ge 2.01 9.33 7.69", "Ge 4.01 5.00 8.24", "Ge 2.01 3.58 8.36", "Ge 2.01 13.77 9.09", "Ge 4.01 12.39 9.40", "Ge 2.01 8.21 9.86", "Ge 4.01 6.80 9.94", "Ge 2.01 2.45 10.55", "Ge 4.01 1.05 10.93", "Ge 4.01 11.27 11.62", "Ge 2.01 9.87 11.71", "Ge 4.01 5.68 12.09", "Ge 2.01 4.28 12.14", "Ge 2.01 14.21 13.19", "Ge 4.01 12.82 13.58", "Ge 2.01 8.75 13.89", "Ge 4.01 7.34 13.92", "Ge 2.01 3.07 14.19", "Ge 4.01 1.77 14.69", "Ge 2.01 4.70 15.94", "Ge 2.01 10.22 15.94", "Ge 4.01 11.68 15.94", "Ge 4.01 6.04 15.94", "Ge 4.01 1.77 17.18", "Ge 2.01 3.07 17.68", "Ge 4.01 7.34 17.95", "Ge 2.01 8.75 17.98", "Ge 4.01 12.82 18.29", "Ge 2.01 14.21 18.68", "Ge 2.01 4.28 19.73", "Ge 4.01 5.68 19.78", "Ge 2.01 9.87 20.16", "Ge 4.01 11.27 20.25", "Ge 4.01 1.05 20.94", "Ge 2.01 2.45 21.32", "Ge 4.01 6.80 21.93", "Ge 2.01 8.21 22.01", "Ge 4.01 12.39 22.47", "Ge 2.01 13.77 22.79", "Ge 2.01 3.58 23.51", "Ge 4.01 5.00 23.63", "Ge 2.01 9.33 24.18", "Ge 4.01 10.75 24.30", "Ge 4.01 0.56 25.02", "Ge 2.01 1.94 25.34", "Ge 4.01 6.12 25.79", "Ge 2.01 7.53 25.88", "Ge 4.01 11.89 26.48", "Ge 2.01 13.28 26.87", "Ge 2.01 3.07 27.56", "Ge 4.01 4.47 27.65", "Ge 2.01 8.65 28.03", "Ge 4.01 10.05 28.07", "Ge 4.01 0.13 29.12", "Ge 2.01 1.51 29.52", "Ge 4.01 5.58 29.83", "Ge 2.01 6.99 29.85", "Ge 4.01 11.26 30.13", "Ge 2.01 12.56 30.63"]}, "notes_on_the_results": {"doubts": ["On average its cut runs about 3 Å to one side of the boundary's plane, so one face may keep most or all of the boundary.", "In r²SCAN the cleaved cell is spin-polarised."]}, "run_times": ["search for the boundary's low forms, on Tersoff's potential for silicon (in LAMMPS) and the learned potential PET-MAD, 2 runs: 834 to 1,047 s each on 16 vCPUs (Intel Xeon).", "search for the boundary's low forms, on Kumagai's potential for silicon (in LAMMPS) and the learned potential PET-MAD, 2 runs: 316 to 1,077 s each on 16 vCPUs (Intel Xeon).", "r²SCAN relaxation of the bulk, in our DFT code (2 atoms): 6 s on 16 vCPUs (AMD EPYC).", "r²SCAN relaxation of one form of the boundary, with single points of it and of the perfect crystal, in our DFT code (80 atoms): 97 s on 16 vCPUs (AMD EPYC).", "r²SCAN single points of the bicrystal and the perfect crystal, in our DFT code (80 atoms): 14 s on one H100.", "search for the weakest cut, on the learned potential PET-MAD (80 atoms): 79 s on 16 vCPUs (AMD EPYC).", "r²SCAN relaxation and single point of the cleaved cell, in our DFT code, 2 runs (80 atoms): 27 to 56 s each on one H100.", "HSE06 relaxation of the bulk, in our DFT code (2 atoms): 26 s on 16 vCPUs (AMD EPYC).", "HSE06 single points of the bicrystal and the perfect crystal, in our DFT code (80 atoms): 45 s on one H100.", "HSE06 single point of the cleaved cell, in our DFT code (80 atoms): 27 s on one H100.", "PBEsol relaxation of the bulk, in our DFT code (2 atoms): 5 s on 16 vCPUs (AMD EPYC).", "PBEsol single points of the bicrystal and the perfect crystal, in our DFT code (80 atoms): 12 s on one H100.", "PBEsol single point of the cleaved cell, in our DFT code (80 atoms): 19 s on one H100.", "search for the perfect crystal's weakest flat cut, on the learned potential PET-MAD (36 atoms): 38 s on 8 vCPUs (AMD EPYC).", "r²SCAN relaxation and single point of the cleaved cell, in our DFT code (36 atoms): 228 s on 8 vCPUs (AMD EPYC)."]}